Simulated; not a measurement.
{"material": "Pbcn FeAl₃Si₂(001) on P4/nmm BaHfN₂(001)", "family": "metals on semiconductors and insulators", "design": {"substrate": "BaHfN2", "film": "FeAl3Si2", "fit": 1}, "method": "One abrupt interface between two stoichiometric slabs in vacuum, at 0 K, with the film strained to the substrate. Indices are on the axes of each space group's standard setting. Each crystal was relaxed beforehand in r²SCAN+rVV10 in VASP. The learned potential PET-MAD ranked its faces and endings, and with D3 chose the arrangement, and but for magnetic metals and some other magnets set the film's thinning and inner displacements and each slab's far face, which DFT holds as they are. r²SCAN+rVV10 in our DFT code (PAW, 480 eV, dipole correction) relaxed up to 6 Å on each side of the interface, and the same atoms of each slab alone, for up to three pairs of endings. The values are those of the pair with the highest work of separation less the cost of its two cuts, which is the potential's less what the bare slabs gain in DFT. Band edges are those of the unstrained bulk crystals in HSE06, plus any spin–orbit shift from r²SCAN in VASP, lined up by the atoms' potentials in each slab's middle, and followed to the interface along any field there.", "check_against_measurements": {"summary": "The barriers were compared with published measurements on 249 pairs, whatever face was measured and with a pair's two barriers related by its measured gap, and were 0.45 eV off for electrons and 0.53 for holes (root mean square), with the largest misses on wide gaps. Their differences between two substrates under one metal beat predicting none, though for electrons only narrowly without the gaps of over 5 eV, but those between two metals on one substrate didn't: they were 0.44 eV off against 0.38, though 70% of those measured at 0.2 eV or more had the right sign. The works were compared with those of 62 pairs, mostly from liquid drops on ceramics or glass and then raised by 28% (the median by which the solid metals' calculated surface energies exceed their liquids' measured surface tensions), and were 0.76 J/m² too high on average, most of all on nitrides, SiC and diamond, and their differences were worse than predicting none (1.04 against 0.54 J/m²). The dipole is unchecked. Where two metals' barriers were calculated to differ by 0.65 eV or more, the measured difference was typically a third of that, so a ranking of metals is the calculation's, and may not hold in real contacts. The 25 electron barriers that were calculated at 0.6 eV or less, with 1.5 eV or more for holes, were 0.5 eV too low on average. About a fifth of the library was added after this comparison: most of its magnets, ordered alloys and semimetals, every crystal of over 24 atoms, and those with Pr, Nd or a noble gas. Eleven electron barriers with those metals, seven of them Cr's, were then 0.77 eV off, or 0.43 without Cr on BN, which was 2.2 eV too low. Three more were stopped unfinished.", "properties": {"electron barrier": {"bar": "missed, with an error in a change of substrate of 0.63 eV, against a bar of 0.40 and 1.31 for predicting no change", "least_change_taken_as_resolved": "0.65 eV"}, "hole barrier": {"bar": "missed, with an error in a change of substrate of 0.80 eV, against a bar of 0.40 and 1.71 for predicting no change", "least_change_taken_as_resolved": "0.8 eV"}}, "failed": {"a barrier's change between two metals on one substrate": "an error of 0.44 eV, against a bar of 0.40 and 0.38 for predicting no change", "work of separation": "an error in a change of 1.04 J/m², against a bar of 0.45 and 0.54 for predicting no change"}}, "known_limit": "Against measurements of liquid metals on crystals with a gap, this method's works of separation did worse than predicting no change. They are those of ideal, clean faces, and can be many times the measured ones, above all on diamond, SiC and nitrides.", "warnings": ["Nothing tests how far the two crystals would react in time, or whether this interface could be grown. Other faces, endings or oxygen contents can give very different values."], "caution": "Some of these results are doubtful; see the notes after them.", "substrate": {"formula": "BaHfN2", "space_group": "P4/nmm", "lattice_lengths_A": [4.123, 4.123, 8.356], "face": "(001)", "cells_in_the_ending": 1, "outer_planes_before_relaxing": "BaN, Hf at 2.2 Å, N₂ at 2.9 Å", "on_the_relaxed_bare_face": "each element's outermost atom lies at a depth of 0.0 Å for Ba, 0.3 Å for N and 2.2 Å for Hf", "hse06_gap_eV": 2.14, "r2scan_rvv10_gap_without_spin_orbit_coupling_eV": 1.6, "spin_orbit_coupling_included": true, "bare_ionisation_energy_eV": 2.56, "bare_electron_affinity_eV": 0.42}, "film": {"formula": "FeAl3Si2", "space_group": "Pbcn", "lattice_lengths_A": [6.012, 6.014, 9.382], "face": "(001)", "cells_in_the_ending": 1, "outer_planes_before_relaxing": "Al₂, Al₂Si₂ at 1.4 Å, Fe₂ at 2.3 Å", "on_the_relaxed_bare_face": "each element's outermost atom lies at a depth of 0.0 Å for Al, 1.7 Å for Si and 2.5 Å for Fe", "note": "The lattice lengths are the unstrained crystal's, and the bare levels the strained film's.", "bare_work_function_eV": 4.71}, "fit": "1 cell of FeAl₃Si₂(001) on 2 of BaHfN₂(001), with [010] along [110], in 34.0 Å² and 84 atoms; the film is strained by −3.0% and −3.0% in the plane and +1.7% along its normal", "values": {"electron_barrier_eV": 0.1, "hole_barrier_eV": 2.04, "work_of_separation_J_per_m2": 2.56, "shortest_distance_across_A": 1.87, "interface_dipole_eV": 4.19}, "standard_errors": {"electron_barrier_eV": 0.2, "hole_barrier_eV": 0.2, "interface_dipole_eV": 0.2}, "definitions": {"electron_barrier_eV": "The substrate's conduction edge less the Fermi level.", "hole_barrier_eV": "The Fermi level less the substrate's valence edge.", "work_of_separation_J_per_m2": "The energy to part the interface into two relaxed slabs, with the film still strained.", "shortest_distance_across_A": "The shortest distance between an atom of the substrate and one of the film.", "interface_dipole_eV": "How far joining raises the film's levels against the substrate's, from where a common vacuum level puts them.", "standard_errors": "Rough allowances for tied endings, a field in a slab, charge in r²SCAN's bands or a semimetal's gap on the k-mesh. They aren't statistical, and leave out the method's own error."}, "search": ["the learned potential PET-MAD, with D3's dispersion, relaxed 30 placings of 3 pairs of endings, and has a work of separation of 2.69 J/m² for this one", "BaHfN₂ ends, before relaxing and in one cell of its face, in BaN, Hf at 2.2 Å, N₂ at 2.9 Å", "FeAl₃Si₂ ends, before relaxing and in one cell of its face, in Al₂, Al₂Si₂ at 1.4 Å, Fe₂ at 2.3 Å"], "other_endings": ["in the same DFT with FeAl₃Si₂ ending in Al, Al₂Si₂ at 1.4 Å, Fe₂ at 2.3 Å (the cut goes through a plane of Al₂, and leaves it partly filled, with Al), which ranks 0.94 J/m² behind: electron barrier 0.79 eV, hole barrier 1.36 eV, dipole +3.56 eV and work of separation 1.67 J/m², with a bare work function of 4.76 eV for FeAl₃Si₂ and Al–N nearest across (its joined cell's furthest atom, of Al, moved 0.26 Å)", "in the same DFT with FeAl₃Si₂ ending in Al₂Si₂, Fe₂ at 1.1 Å, Al₂Si₂ at 2.0 Å, which ranks 1.08 J/m² behind: electron barrier 0.07 eV, hole barrier 2.07 eV, dipole +3.71 eV and work of separation 1.49 J/m², with a bare work function of 4.19 eV for FeAl₃Si₂ and Al–N nearest across (its joined cell's furthest atom, of Al, moved 0.47 Å; less sure, for charge in r²SCAN's own bands)"], "bonding": "shortest distance across 1.87 Å (Al–N, the film's atom first); contacts within 1.17 times their covalent radii and 0.7 Å of both atoms' shortest: Al–N 5.9 per nm² at 1.87 Å, Al–Ba 5.9 per nm² at 3.31 Å, Si–Ba 5.9 per nm² at 3.42 Å", "structure": {"cell_A": [[4.123, 4.123, 0.0], [-4.123, 4.123, 0.0], [0.0, 0.0, 50.4]], "symbols": "Ba N Hf N N Hf N Ba Ba N Hf N N Hf N Ba Ba N Hf N N Hf N Ba Ba N Hf N N Hf N Ba Ba N Hf N N Hf N Ba Ba N Hf N N Hf N Ba Al Al Si Si Fe Fe Si Si Al Al Al Al Al Al Si Si Fe Fe Si Si Al Al Al Al Al Al Si Si Fe Fe Si Si Al Al Al Al", "substrate_atoms": 48, "positions_from_the_learned_potential_A": [[0.0, 2.06, 6.55], [-2.07, 4.12, 6.9], [-2.06, 4.12, 8.86], [0.0, 8.24, 9.58], [-2.06, 6.18, 9.58], [0.0, 2.06, 10.29], [0.0, 2.06, 12.27], [-2.06, 4.12, 12.49], [0.0, 2.06, 15.02], [-2.06, 4.12, 15.24], [-2.06, 4.12, 17.22], [0.0, 0.0, 17.93], [-2.06, 6.18, 17.93], [0.0, 2.06, 18.65], [0.0, 2.06, 20.63], [-2.06, 4.12, 20.84], [0.0, 2.06, 23.38], [-2.06, 4.12, 23.59], [-2.06, 4.13, 25.56], [0.0, 0.0, 26.35], [-2.06, 6.19, 26.35], [-0.01, 2.08, 27.0], [-0.07, 2.11, 29.0], [-2.07, 4.17, 29.14], [0.0, 6.18, 6.55], [2.05, 4.12, 6.9], [2.06, 4.12, 8.86], [0.0, 4.12, 9.58], [2.06, 6.18, 9.58], [0.0, 6.18, 10.29], [-0.0, 6.18, 12.27], [2.06, 4.12, 12.49], [-0.0, 6.18, 15.02], [2.06, 4.12, 15.24], [2.06, 4.12, 17.22], [0.0, 4.12, 17.93], [2.06, 6.18, 17.93], [-0.0, 6.18, 18.65], [-0.0, 6.18, 20.63], [2.06, 4.12, 20.84], [-0.0, 6.18, 23.38], [2.06, 4.12, 23.59], [2.07, 4.12, 25.56], [0.0, 4.12, 26.28], [-2.06, 2.06, 26.28], [0.02, 6.17, 27.0], [0.05, 6.12, 29.0], [2.11, 4.11, 29.14], [-2.06, 2.88, 43.85], [0.81, 4.12, 43.85], [-2.06, 5.43, 43.58], [3.37, 4.12, 43.58], [0.02, 2.04, 42.75], [-0.03, 6.2, 42.76], [2.01, 5.47, 41.86], [-0.72, 4.08, 41.86], [1.99, 2.97, 41.66], [-3.22, 4.05, 41.67], [-0.09, 1.96, 40.4], [-0.09, 6.1, 40.4], [1.94, 5.16, 39.1], [-1.02, 4.01, 39.1], [1.94, 2.64, 38.95], [-3.53, 4.0, 38.95], [-0.14, 1.93, 38.03], [-0.13, 6.05, 38.03], [-2.18, 2.64, 37.1], [0.59, 4.0, 37.1], [-2.18, 5.16, 36.95], [3.11, 4.01, 36.95], [-0.06, 6.09, 35.65], [-0.09, 2.0, 35.65], [-2.11, 2.93, 34.32], [0.87, 4.07, 34.32], [-2.11, 5.44, 34.2], [3.38, 4.08, 34.2], [-0.03, 2.06, 33.3], [-0.0, 6.15, 33.3], [2.07, 5.43, 32.32], [-0.75, 4.13, 32.31], [2.08, 2.85, 32.2], [-3.33, 4.13, 32.2], [-0.07, 2.14, 30.86], [0.09, 6.1, 30.86]], "relaxed_positions_A": [[0.0, 2.06, 6.55], [-2.07, 4.12, 6.9], [-2.06, 4.12, 8.86], [0.0, 8.24, 9.58], [-2.06, 6.18, 9.58], [0.0, 2.06, 10.29], [0.0, 2.06, 12.27], [-2.06, 4.12, 12.49], [0.0, 2.06, 15.02], [-2.06, 4.12, 15.24], [-2.06, 4.12, 17.22], [0.0, 0.0, 17.93], [-2.06, 6.18, 17.93], [0.0, 2.06, 18.65], [0.0, 2.06, 20.63], [-2.06, 4.12, 20.84], [0.0, 2.06, 23.38], [-2.06, 4.12, 23.59], [-2.06, 4.13, 25.56], [-0.0, -0.0, 26.3], [-2.06, 6.18, 26.3], [-0.01, 2.07, 27.0], [-0.04, 2.08, 28.99], [-2.07, 4.16, 29.17], [0.0, 6.18, 6.55], [2.05, 4.12, 6.9], [2.06, 4.12, 8.86], [0.0, 4.12, 9.58], [2.06, 6.18, 9.58], [0.0, 6.18, 10.29], [0.0, 6.18, 12.27], [2.06, 4.12, 12.49], [0.0, 6.18, 15.02], [2.06, 4.12, 15.24], [2.06, 4.12, 17.22], [0.0, 4.12, 17.93], [2.06, 6.18, 17.93], [0.0, 6.18, 18.65], [0.0, 6.18, 20.63], [2.06, 4.12, 20.84], [0.0, 6.18, 23.38], [2.06, 4.12, 23.59], [2.06, 4.12, 25.56], [0.0, 4.12, 26.26], [-2.06, 2.06, 26.26], [0.01, 6.17, 27.0], [0.02, 6.14, 28.99], [2.1, 4.12, 29.17], [-2.06, 2.87, 43.91], [0.81, 4.12, 43.91], [-2.07, 5.43, 43.64], [3.37, 4.12, 43.64], [0.02, 2.03, 42.81], [-0.03, 6.2, 42.82], [2.01, 5.46, 41.92], [-0.72, 4.07, 41.92], [1.99, 2.96, 41.72], [-3.22, 4.05, 41.72], [-0.09, 1.96, 40.46], [-0.09, 6.09, 40.46], [1.94, 5.16, 39.16], [-1.02, 4.01, 39.16], [1.94, 2.64, 39.01], [-3.53, 4.0, 39.01], [-0.14, 1.92, 38.08], [-0.13, 6.05, 38.08], [-2.18, 2.64, 37.16], [0.59, 4.0, 37.16], [-2.18, 5.16, 37.01], [3.11, 4.01, 37.01], [-0.07, 6.09, 35.68], [-0.09, 2.0, 35.68], [-2.1, 2.91, 34.34], [0.85, 4.08, 34.34], [-2.1, 5.45, 34.2], [3.39, 4.08, 34.2], [-0.03, 2.06, 33.33], [0.0, 6.15, 33.33], [2.07, 5.44, 32.32], [-0.74, 4.13, 32.32], [2.07, 2.87, 32.24], [-3.31, 4.13, 32.24], [-0.06, 2.11, 30.86], [0.05, 6.12, 30.86]], "largest_force_eV_per_A": 0.014}, "notes_on_the_results": {"warnings": ["The Fermi level has reached r²SCAN's own conduction band, whose carriers hold it back, so the barriers are less sure. The edges are read just behind the relaxed atoms."]}, "run_times": ["structure search with the learned potential PET-MAD and D3 (84 atoms): 121 s on 16 vCPUs (AMD EPYC).", "r²SCAN+rVV10 potentials and edges of a bulk crystal in our DFT code (8 atoms): 6 s on 16 vCPUs (AMD EPYC).", "HSE06 band edges of a bulk crystal in our DFT code (8 atoms): 8 s on 16 vCPUs (Intel Xeon).", "r²SCAN+rVV10 relaxation of a slab in our DFT code, 2 runs (84 atoms): 1,640 to 2,034 s each on 16 vCPUs (AMD EPYC).", "r²SCAN+rVV10 single point of a slab in our DFT code, 3 runs (84 atoms): 1,055 to 2,281 s each on 16 vCPUs (AMD EPYC).", "r²SCAN+rVV10 relaxation of a slab in our DFT code, 4 runs (36 to 48 atoms): 36 to 114 s each on 16 vCPUs (AMD EPYC).", "r²SCAN+rVV10 single point of a slab in our DFT code, 4 runs (36 to 48 atoms): 26 to 114 s each on 16 vCPUs (AMD EPYC, Intel Xeon).", "r²SCAN+rVV10 relaxation of a slab in our DFT code (84 atoms): 1,626 s on 16 vCPUs (AMD EPYC)."]}